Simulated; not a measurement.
{"material": "F-43m SiC(110) on R-3 BaSnF₆(11-20)", "family": "junctions of semiconductors and insulators", "design": {"substrate": "BaSnF6", "film": "SiC", "fit": 1}, "method": "One abrupt interface between two stoichiometric slabs in vacuum, at 0 K, with the film strained to the substrate. Indices are on the axes of each space group's standard setting. Each crystal was relaxed beforehand in r²SCAN+rVV10 in VASP. The learned potential PET-MAD ranked its faces and endings, and with D3 chose the arrangement, and but for magnetic metals and some other magnets set the film's thinning and inner displacements and each slab's far face, which DFT holds as they are. r²SCAN+rVV10 in our DFT code (PAW, 480 eV, dipole correction) relaxed up to 6 Å on each side of the interface, and the same atoms of each slab alone, for up to three pairs of endings. The values are those of the pair with the highest work of separation less the cost of its two cuts, which is the potential's less what the bare slabs gain in DFT. Band edges are those of the unstrained bulk crystals in HSE06, plus any spin–orbit shift from r²SCAN in VASP, lined up by the atoms' potentials in each slab's middle, and followed to the interface along any field there.", "check_against_measurements": {"summary": "The valence offsets were compared with published measurements on 103 pairs, whatever face was measured, and the conduction offsets on 40, many of them derived from measured gaps. They were 0.91 and 0.93 eV off (root mean square). Half of the valence offsets were within 0.38 eV, but 19 missed by over 1 eV, and the worst by 3.9 eV. Sorted afterwards, those with a face that is said to be made neutral by a partly filled plane, or with a warning of a field, did no better than predicting no change, and those with a gap of over 6 eV were about 1.2 eV off. The work and the dipole are unchecked. About a fifth of the library was added after this comparison: most of its magnets, ordered alloys and semimetals, every crystal of over 24 atoms, and those with Pr, Nd or a noble gas.", "properties": {"valence offset": {"bar": "missed, with a mean error in a change of 0.92 eV, against a bar of 0.35 and 1.76 for predicting no change", "least_change_taken_as_resolved": "0.95 eV"}, "conduction offset": {"bar": "missed, with a mean error in a change of 0.70 eV, against a bar of 0.35 and 1.42 for predicting no change", "least_change_taken_as_resolved": "0.95 eV"}}}, "known_limit": "Our DFT code often warns that a k-mesh, which is shifted off Γ, lacks the crystal's symmetry. For 107 bulk crystals with that warning, the HSE06 gaps were within 0.1 eV of VASP's. Its effect on the slabs is untested.", "warnings": ["Nothing tests how far the two crystals would react in time, or whether this interface could be grown. Other faces, endings or oxygen contents can give very different values."], "caution": "Some of these results are doubtful; see the notes after them.", "substrate": {"formula": "BaSnF6", "space_group": "R-3", "lattice_lengths_A": [7.32, 7.32, 7.318], "face": "(11-20)", "cells_in_the_ending": 1, "outer_planes_before_relaxing": "F, F at 0.4 Å, F at 1.1 Å, BaSn at 1.5 Å", "on_the_relaxed_bare_face": "each element's outermost atom lies at a depth of 0.0 Å for F, 1.4 Å for Sn and 1.6 Å for Ba", "hse06_gap_eV": 7.75, "r2scan_rvv10_gap_without_spin_orbit_coupling_eV": 6.27, "spin_orbit_coupling_included": true, "bare_ionisation_energy_eV": 11.16, "bare_electron_affinity_eV": 3.41}, "film": {"formula": "SiC", "space_group": "F-43m", "lattice_lengths_A": [4.35, 4.35, 4.35], "face": "(110)", "cells_in_the_ending": 1, "outer_planes_before_relaxing": "SiC, SiC at 1.5 Å", "on_the_relaxed_bare_face": "each element's outermost atom lies at a depth of 0.0 Å for C and 0.3 Å for Si", "note": "The lattice lengths are the unstrained crystal's, and the bare levels the strained film's.", "hse06_gap_eV": 2.22, "r2scan_rvv10_gap_without_spin_orbit_coupling_eV": 1.68, "spin_orbit_coupling_included": false, "bare_ionisation_energy_eV": 6.45, "bare_electron_affinity_eV": 4.22}, "fit": "5 cells of SiC(110) on 2 of BaSnF₆(11-20), with [1-11] along [0001], in 61.9 Å² and 200 atoms; the film is strained by −2.9% and −4.8% in the plane and +1.5% along its normal", "values": {"valence_offset_eV": 5.72, "conduction_offset_eV": 0.19, "work_of_separation_J_per_m2": 1.78, "shortest_distance_across_A": 1.63, "interface_dipole_eV": 1.0, "alignment": "staggered (type II), with the lower conduction edge in BaSnF₆ and the higher valence edge in SiC"}, "standard_errors": {}, "definitions": {"valence_offset_eV": "The film's valence edge less the substrate's.", "conduction_offset_eV": "The film's conduction edge less the substrate's.", "work_of_separation_J_per_m2": "The energy to part the interface into two relaxed slabs, with the film still strained.", "shortest_distance_across_A": "The shortest distance between an atom of the substrate and one of the film.", "interface_dipole_eV": "How far joining raises the film's levels against the substrate's, from where a common vacuum level puts them."}, "search": ["the learned potential PET-MAD, with D3's dispersion, relaxed 32 placings, and has a work of separation of 2.11 J/m² for this one", "BaSnF₆ ends, before relaxing and in one cell of its face, in F, F at 0.4 Å, F at 1.1 Å, BaSn at 1.5 Å", "SiC ends, before relaxing and in one cell of its face, in SiC, SiC at 1.5 Å"], "other_endings": [], "bonding": "shortest distance across 1.63 Å (Si–F, the film's atom first); contacts within 1.17 times their covalent radii and 0.7 Å of both atoms' shortest: Si–F 8.1 per nm² at 1.63–1.71 Å, C–Sn 1.6 per nm² at 2.14 Å", "structure": {"cell_A": [[3.659, 6.338, 0.0], [-6.101, 6.338, 0.0], [0.0, 0.0, 50.4]], "symbols": "F F F Ba Sn F F F F F F Ba Sn F F F F F F Ba Sn F F F F F F Ba Sn F F F F F F Ba Sn F F F F F F Ba Sn F F F F F F Ba Sn F F F F F F Ba Sn F F F F F F Ba Sn F F F F F F Ba Sn F F F Si C Si C Si C Si C Si C Si C Si C Si C Si C Si C Si C Si C Si C Si C Si C Si C Si C Si C Si C Si C Si C Si C Si C Si C Si C Si C Si C Si C Si C Si C Si C Si C Si C Si C Si C Si C Si C Si C Si C Si C Si C Si C Si C Si C Si C Si C Si C Si C Si C Si C Si C Si C Si C Si C Si C Si C Si C Si C Si C Si C", "substrate_atoms": 80, "positions_from_the_learned_potential_A": [[0.85, 2.13, 6.69], [-2.79, 10.2, 7.0], [1.04, 4.99, 7.67], [-6.08, 6.33, 8.26], [1.8, 3.18, 8.04], [-3.48, 7.75, 8.48], [0.31, 2.67, 9.25], [-3.37, 10.38, 9.6], [0.28, 5.48, 10.36], [-2.09, 6.84, 10.78], [-4.34, 8.13, 11.43], [-1.84, 9.51, 11.79], [1.22, 6.33, 11.87], [1.9, 4.52, 12.27], [-0.36, 5.83, 12.95], [-2.71, 7.21, 13.36], [0.88, 2.3, 14.02], [-2.7, 10.02, 14.43], [1.15, 4.98, 15.1], [3.66, 6.34, 15.52], [1.83, 3.17, 15.52], [-3.59, 7.69, 15.93], [0.26, 2.66, 16.61], [-3.32, 10.38, 17.02], [0.27, 5.47, 17.68], [-2.09, 6.85, 18.09], [-4.34, 8.15, 18.76], [-1.86, 9.54, 19.1], [1.21, 6.34, 19.17], [1.9, 4.55, 19.59], [-0.37, 5.76, 20.24], [-2.62, 7.24, 20.61], [0.48, 2.61, 21.6], [-2.6, 10.0, 21.53], [1.07, 5.46, 22.65], [3.47, 6.43, 22.81], [-4.08, 9.51, 22.93], [-3.82, 7.35, 22.98], [2.4, 7.47, 25.19], [1.31, 2.3, 25.29], [-0.37, 8.47, 6.69], [-1.57, 3.86, 7.0], [-3.84, 4.99, 7.67], [-1.2, 6.33, 8.26], [0.58, 9.52, 8.04], [1.4, 7.75, 8.48], [-0.91, 9.0, 9.25], [-2.15, 4.04, 9.6], [-4.6, 5.48, 10.36], [2.79, 6.84, 10.78], [0.54, 8.13, 11.43], [-0.62, 3.17, 11.79], [-3.66, 6.33, 11.87], [-2.98, 4.52, 12.27], [-5.24, 5.83, 12.95], [2.17, 7.21, 13.36], [-0.34, 8.63, 14.02], [-1.48, 3.68, 14.43], [-3.73, 4.98, 15.1], [-1.22, 6.34, 15.52], [0.61, 9.51, 15.52], [1.29, 7.69, 15.93], [-0.97, 8.99, 16.61], [-2.1, 4.04, 17.02], [-4.61, 5.47, 17.68], [2.79, 6.85, 18.09], [0.54, 8.15, 18.76], [-0.56, 3.14, 19.09], [-3.64, 6.34, 19.17], [-2.94, 4.57, 19.76], [-5.18, 5.93, 20.32], [2.1, 7.28, 20.67], [-0.87, 8.21, 23.3], [-1.95, 3.15, 23.44], [-4.17, 4.53, 23.2], [-1.53, 5.8, 22.7], [0.03, 9.47, 24.49], [-0.31, 6.22, 25.18], [-1.97, 10.1, 25.19], [-2.87, 5.07, 25.24], [-0.25, 9.79, 43.45], [-1.96, 9.94, 43.71], [-2.36, 10.86, 42.16], [0.24, 8.65, 42.11], [-0.17, 9.6, 40.53], [-1.96, 9.94, 40.56], [-2.37, 10.86, 38.99], [0.24, 8.66, 38.98], [-0.17, 9.6, 37.43], [-1.96, 9.93, 37.43], [-2.37, 10.86, 35.87], [0.23, 8.66, 35.87], [-0.17, 9.6, 34.31], [-1.96, 9.93, 34.31], [-2.37, 10.86, 32.74], [0.23, 8.66, 32.74], [-0.17, 9.59, 31.16], [-1.96, 9.93, 31.2], [-2.36, 10.86, 29.63], [0.23, 8.66, 29.6], [-0.17, 9.62, 28.02], [-1.95, 9.92, 28.07], [-2.41, 10.97, 26.57], [0.26, 8.62, 26.44], [1.46, 5.99, 43.45], [-0.25, 6.13, 43.71], [-0.65, 7.05, 42.16], [1.95, 4.84, 42.11], [1.54, 5.79, 40.53], [-0.25, 6.13, 40.56], [-0.66, 7.06, 38.99], [1.94, 4.86, 38.98], [1.54, 5.79, 37.43], [-0.25, 6.13, 37.43], [-0.66, 7.06, 35.87], [1.94, 4.86, 35.87], [1.54, 5.79, 34.31], [-0.25, 6.13, 34.31], [-0.66, 7.06, 32.74], [1.94, 4.86, 32.74], [1.54, 5.79, 31.18], [-0.25, 6.13, 31.19], [-0.66, 7.05, 29.6], [1.94, 4.85, 29.65], [1.54, 5.74, 28.02], [-0.24, 6.12, 28.06], [-0.71, 7.06, 26.52], [1.95, 4.78, 26.57], [-2.94, 8.52, 43.45], [-4.64, 8.67, 43.71], [1.05, 3.25, 42.16], [-2.44, 7.38, 42.11], [-2.86, 8.33, 40.53], [-4.65, 8.67, 40.56], [1.05, 3.26, 38.99], [-2.45, 7.4, 38.98], [-2.85, 8.33, 37.43], [-4.64, 8.66, 37.43], [1.05, 3.26, 35.87], [-2.45, 7.4, 35.87], [-2.85, 8.33, 34.31], [-4.64, 8.66, 34.31], [1.05, 3.26, 32.74], [-2.45, 7.4, 32.74], [-2.85, 8.32, 31.18], [-4.65, 8.66, 31.2], [1.04, 3.25, 29.63], [-2.45, 7.4, 29.64], [-2.85, 8.33, 28.03], [-4.64, 8.65, 28.1], [0.99, 3.29, 26.53], [-2.42, 7.41, 26.56], [-1.23, 4.72, 43.45], [-2.94, 4.87, 43.71], [-3.34, 5.79, 42.16], [-0.73, 3.58, 42.11], [-1.15, 4.53, 40.53], [-2.94, 4.87, 40.56], [-3.34, 5.79, 38.99], [-0.74, 3.59, 38.98], [-1.15, 4.52, 37.43], [-2.94, 4.86, 37.43], [-3.34, 5.79, 35.87], [-0.74, 3.59, 35.87], [-1.15, 4.52, 34.31], [-2.94, 4.86, 34.31], [-3.34, 5.79, 32.74], [-0.74, 3.59, 32.74], [-1.15, 4.52, 31.18], [-2.94, 4.86, 31.19], [-3.35, 5.79, 29.62], [-0.75, 3.6, 29.64], [-1.15, 4.5, 28.02], [-2.94, 4.87, 28.07], [-3.39, 5.96, 26.58], [-0.75, 3.53, 26.58], [0.48, 0.92, 43.45], [2.43, 7.4, 43.71], [-1.63, 1.98, 42.16], [-5.12, 6.11, 42.11], [-5.54, 7.06, 40.53], [2.43, 7.4, 40.56], [-1.63, 1.99, 38.99], [-5.13, 6.13, 38.98], [-5.54, 7.06, 37.43], [2.43, 7.4, 37.43], [-1.63, 1.99, 35.87], [-5.13, 6.13, 35.87], [-5.54, 7.06, 34.31], [2.43, 7.4, 34.31], [-1.63, 1.99, 32.74], [-5.13, 6.13, 32.74], [-5.54, 7.06, 31.18], [2.43, 7.4, 31.19], [-1.63, 1.99, 29.61], [-5.14, 6.13, 29.65], [-5.54, 7.05, 28.04], [2.42, 7.36, 28.08], [-1.58, 2.0, 26.54], [-5.13, 6.1, 26.57]], "relaxed_positions_A": [[0.85, 2.13, 6.69], [-2.79, 10.2, 7.0], [1.04, 4.99, 7.67], [-6.08, 6.33, 8.26], [1.8, 3.18, 8.04], [-3.48, 7.75, 8.48], [0.31, 2.67, 9.25], [-3.37, 10.38, 9.6], [0.28, 5.48, 10.36], [-2.09, 6.84, 10.78], [-4.34, 8.13, 11.43], [-1.84, 9.51, 11.79], [1.22, 6.33, 11.87], [1.9, 4.52, 12.27], [-0.36, 5.83, 12.95], [-2.71, 7.21, 13.36], [0.88, 2.3, 14.02], [-2.7, 10.02, 14.43], [1.15, 4.98, 15.1], [3.66, 6.34, 15.52], [1.83, 3.17, 15.52], [-3.59, 7.69, 15.93], [0.26, 2.66, 16.61], [-3.32, 10.38, 17.02], [0.27, 5.47, 17.68], [-2.09, 6.85, 18.09], [-4.34, 8.15, 18.76], [-1.85, 9.54, 19.16], [1.21, 6.34, 19.18], [1.9, 4.54, 19.56], [-0.38, 5.76, 20.21], [-2.61, 7.23, 20.6], [0.48, 2.6, 21.57], [-2.63, 10.0, 21.51], [1.07, 5.5, 22.54], [3.51, 6.45, 22.89], [-4.1, 9.55, 22.92], [-3.8, 7.4, 22.94], [2.37, 7.48, 25.14], [1.3, 2.31, 25.24], [-0.37, 8.47, 6.69], [-1.57, 3.86, 7.0], [-3.84, 4.99, 7.67], [-1.2, 6.33, 8.26], [0.58, 9.52, 8.04], [1.4, 7.75, 8.48], [-0.91, 9.0, 9.25], [-2.15, 4.04, 9.6], [-4.6, 5.48, 10.36], [2.79, 6.84, 10.78], [0.54, 8.13, 11.43], [-0.62, 3.17, 11.79], [-3.66, 6.33, 11.87], [-2.98, 4.52, 12.27], [-5.24, 5.83, 12.95], [2.17, 7.21, 13.36], [-0.34, 8.63, 14.02], [-1.48, 3.68, 14.43], [-3.73, 4.98, 15.1], [-1.22, 6.34, 15.52], [0.61, 9.51, 15.52], [1.29, 7.69, 15.93], [-0.97, 8.99, 16.61], [-2.1, 4.04, 17.02], [-4.61, 5.47, 17.68], [2.79, 6.85, 18.09], [0.54, 8.15, 18.76], [-0.56, 3.13, 19.17], [-3.64, 6.34, 19.18], [-2.95, 4.56, 19.72], [-5.18, 5.91, 20.32], [2.13, 7.29, 20.65], [-0.83, 8.23, 23.23], [-1.96, 3.18, 23.42], [-4.17, 4.57, 23.16], [-1.52, 5.82, 22.75], [0.01, 9.5, 24.48], [-0.32, 6.22, 25.16], [-2.0, 10.11, 25.14], [-2.85, 5.07, 25.21], [-0.27, 9.79, 43.46], [-1.98, 9.93, 43.72], [-2.39, 10.86, 42.16], [0.22, 8.65, 42.11], [-0.19, 9.6, 40.53], [-1.98, 9.93, 40.56], [-2.39, 10.86, 39.0], [0.21, 8.66, 38.99], [-0.19, 9.59, 37.43], [-1.98, 9.93, 37.43], [-2.39, 10.86, 35.87], [0.21, 8.66, 35.87], [-0.19, 9.59, 34.31], [-1.98, 9.93, 34.31], [-2.39, 10.86, 32.75], [0.21, 8.66, 32.75], [-0.19, 9.59, 31.17], [-1.98, 9.92, 31.19], [-2.38, 10.86, 29.63], [0.22, 8.66, 29.58], [-0.18, 9.61, 28.01], [-1.96, 9.93, 28.05], [-2.41, 10.96, 26.56], [0.26, 8.63, 26.41], [1.43, 5.99, 43.46], [-0.27, 6.13, 43.72], [-0.68, 7.05, 42.16], [1.93, 4.84, 42.11], [1.52, 5.79, 40.53], [-0.28, 6.13, 40.56], [-0.68, 7.06, 39.0], [1.92, 4.86, 38.99], [1.52, 5.79, 37.43], [-0.27, 6.13, 37.43], [-0.68, 7.06, 35.87], [1.92, 4.86, 35.87], [1.52, 5.79, 34.31], [-0.27, 6.13, 34.31], [-0.68, 7.06, 32.75], [1.92, 4.86, 32.75], [1.52, 5.79, 31.19], [-0.27, 6.13, 31.18], [-0.68, 7.05, 29.61], [1.93, 4.85, 29.64], [1.53, 5.74, 28.04], [-0.26, 6.12, 28.04], [-0.71, 7.06, 26.51], [1.94, 4.78, 26.56], [-2.96, 8.52, 43.46], [-4.67, 8.67, 43.72], [1.03, 3.25, 42.16], [-2.46, 7.38, 42.11], [-2.88, 8.33, 40.53], [-4.67, 8.67, 40.56], [1.03, 3.25, 39.0], [-2.47, 7.39, 38.99], [-2.88, 8.32, 37.43], [-4.67, 8.66, 37.43], [1.03, 3.25, 35.87], [-2.47, 7.39, 35.87], [-2.88, 8.32, 34.31], [-4.67, 8.66, 34.31], [1.03, 3.25, 32.75], [-2.47, 7.39, 32.75], [-2.87, 8.32, 31.19], [-4.67, 8.66, 31.19], [1.03, 3.25, 29.63], [-2.47, 7.4, 29.63], [-2.86, 8.33, 28.03], [-4.66, 8.65, 28.08], [1.0, 3.28, 26.51], [-2.43, 7.42, 26.54], [-1.25, 4.72, 43.46], [-2.96, 4.86, 43.72], [-3.36, 5.78, 42.16], [-0.75, 3.57, 42.11], [-1.17, 4.52, 40.53], [-2.96, 4.86, 40.56], [-3.36, 5.79, 39.0], [-0.76, 3.59, 38.99], [-1.17, 4.52, 37.43], [-2.96, 4.86, 37.43], [-3.36, 5.79, 35.87], [-0.76, 3.59, 35.87], [-1.17, 4.52, 34.31], [-2.96, 4.86, 34.31], [-3.36, 5.79, 32.75], [-0.76, 3.59, 32.75], [-1.16, 4.52, 31.19], [-2.96, 4.86, 31.19], [-3.36, 5.79, 29.62], [-0.76, 3.59, 29.64], [-1.16, 4.51, 28.05], [-2.95, 4.87, 28.04], [-3.38, 5.95, 26.58], [-0.75, 3.5, 26.6], [0.46, 0.92, 43.46], [2.41, 7.4, 43.72], [-1.65, 1.98, 42.16], [-5.14, 6.11, 42.11], [-5.56, 7.06, 40.53], [2.41, 7.4, 40.56], [-1.65, 1.99, 39.0], [-5.15, 6.12, 38.99], [-5.56, 7.06, 37.43], [2.41, 7.39, 37.43], [-1.65, 1.99, 35.87], [-5.15, 6.13, 35.87], [-5.56, 7.06, 34.31], [2.41, 7.39, 34.31], [-1.65, 1.99, 32.75], [-5.15, 6.13, 32.75], [-5.56, 7.06, 31.19], [2.41, 7.4, 31.18], [-1.64, 1.98, 29.61], [-5.15, 6.13, 29.64], [-5.55, 7.03, 28.04], [2.41, 7.35, 28.06], [-1.61, 1.97, 26.53], [-5.13, 6.1, 26.52]], "largest_force_eV_per_A": 0.024}, "notes_on_the_results": {"warnings": ["The joined cell has next to no gap in r²SCAN, so the offsets depend on how the states there are filled.", "The joined cell has rearranged, moving an atom of F in BaSnF₆ by 2.9 Å, and another search could end elsewhere.", "The crystals have begun to react or mix, and the values include that. These atoms have lost at least half of their shortest bonds to their own crystal, and are bonded to the other: 3 F of BaSnF₆ (from Sn to Si)."]}, "run_times": ["structure search with the learned potential PET-MAD and D3 (200 atoms): 579 s on 16 vCPUs (AMD EPYC).", "r²SCAN+rVV10 potentials and edges of a bulk crystal in our DFT code, 2 runs (2 to 8 atoms): 6 s each on 16 vCPUs (AMD EPYC, Intel Xeon).", "HSE06 band edges of a bulk crystal in our DFT code, 2 runs (2 to 8 atoms): 8 s each on 16 vCPUs (AMD EPYC, Intel Xeon).", "r²SCAN+rVV10 relaxation of a slab in our DFT code, 3 runs (80 to 200 atoms): 56 to 892 s each on 16 vCPUs (AMD EPYC, Intel Xeon).", "r²SCAN+rVV10 single point of a slab in our DFT code, 3 runs (80 to 200 atoms): 39 to 200 s each on 16 vCPUs (AMD EPYC)."]}